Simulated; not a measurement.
{"formula": "MnTc2O8", "space_group": "C2/m", "property": "magnetic ground state among collinear orders", "method": {"name": "r²SCAN+rVV10", "program": "dft", "known_error": "On insulators without a U in our tests, it told rightly whether a magnet has a net moment or is an antiferromagnet in 124 of 135, missed measured ordered moments by 0.4 μB on average, and gave an order to 9 of 22 that really have none. Its competing phases and elements may have used any of our builds. Put on one zero, their energies agreed within 0.13 meV per atom in nine of ten, but about one magnetic run in fifty ended in another state."}, "notes": ["The moments are spins alone, and a site's is that within a sphere whose radius is about 0.4 of its atom's shortest bond.", "Without a U, the gap in r²SCAN+rVV10 of a compound with moments on an open d shell can be several times too narrow."], "caution": "Some of these results are doubtful; see the notes after them.", "structure": {"cell": {"a": 9.768, "b": 5.844, "c": 5.44, "beta": 91.73}, "sites": [["Mn", "2a", 0, 0, 0], ["Tc", "4i", 0.3264, 0, 0.3052], ["O", "4i", 0.1497, 0, 0.2777], ["O", "4i", 0.3675, 0, 0.6094], ["O", "8j", 0.1126, 0.2547, 0.8305]], "relaxed_in": "r²SCAN+rVV10", "starting_structure": "a guess, made by putting other elements into another crystal's structure, and relaxing or resizing it with learned potentials"}, "values": {"magnetic_order": "antiferromagnetic", "kind_of_order_is_decided_in_this_method": true, "net_moment_μB_per_formula_unit": 0.0, "site_moments_μB": {"Mn": [3.97, -3.97]}, "list_of_orders_from_another_structure_or_filling": [{"order": "the ground state's order (spins opposed in all of the Mn–Mn pairs at 5.44 Å and 2/3 at 5.74 Å)", "energy_meV_per_magnetic_atom": -21}, {"order": "spins opposed in none of the Mn–Mn pairs at 5.44 Å and 2/3 at 5.74 Å", "energy_meV_per_magnetic_atom": -21}, {"order": "spins opposed in all of the Mn–Mn pairs at 5.44 Å and none at 5.74 Å", "energy_meV_per_magnetic_atom": -0.1}, {"order": "parallel spins", "energy_meV_per_magnetic_atom": 0}]}, "ground_state": {"method": "r²SCAN+rVV10", "program": "dft", "energy_above_hull_meV_per_atom": 2}, "notes_on_the_results": {"notes": ["By their coarse meshes of k-points, the list's energies can be several meV off.", "The runs in the list of orders had another structure, spin state or filling of the orbitals than the ground state, so their energies don't measure the coupling of its spins.", "The crystal's relaxation began in space group P-3m1 with 11 atoms in the primitive cell, and didn't keep that symmetry.", "Spins are opposed in all of the Mn–Mn pairs at 5.44 Å and in all at 5.69 Å.", "This is the lowest state found from 12 collinear starts. The list's distances and energies, per Mn, are from rougher runs with fewer k-points, on one structure from earlier in the search, far from the final one. With the two compared states relaxed and with the full k-points, this state lies 19.8 meV per Mn below parallel spins.", "Parallel spins gain 63 meV per Mn by a distortion that changes the crystal's symmetry, to which an opposed order led, and the comparison allows for that."]}}